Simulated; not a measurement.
{"series": "Sn at the Σ3 (111)[1-10] symmetric tilt boundary of fcc metals", "what_changes": "the host", "about": "These values are gathered from the members' own records, and the series may have further members that aren't given here. A pair of members is compared in the methods that have both. The methods disagree on it if two put it in opposite orders, each by more than any stated margin, and it's otherwise too close to tell if one is within that margin. Signs are counted likewise. A percentage is null where the mean size is within the margin. Agreement between methods doesn't show that they're right.", "quantities": [{"quantity": "segregation energy, in eV: the guest's lowest form at the boundary less its lowest in the bulk, so negative where it's bound", "methods_and_checks": ["r²SCAN relaxations, from a learned potential's search, with the other methods as single points on those structures, scaled to their own lattices. They're at 0 K, with one guest in a small periodic cell. In our tests on 14 cases in metals, twice the area moved the lowest segregation energy by 0.04 eV on average (6% of the mean size, and at most 0.20 eV), and the change in the work of separation by 0.05 eV on average (5% of the mean size, and at most 0.39 eV). Harder searches on other potentials found a form over 0.05 eV lower, in the bulk or at the boundary, in none of 40 random cases, and on the faces in 1 of 40. This sort missed its lab check, of segregation energies in metals. Differences between guests' enthalpies in one metal were off by 0.43 eV, or 139% of their measured size. The median of three of our higher-energy boundaries stood for a polycrystal. Ours is the lowest site's energy at 0 K, while a measurement is made hot, and averages over many sites."], "members": [{"member": "Rh", "r²SCAN": -0.04, "PBEsol": -0.04, "RPBE": -0.03}, {"member": "Ir", "r²SCAN": -0.1, "PBEsol": -0.12, "RPBE": -0.1}], "agreement": {"margin": 0.05, "all methods": {"on_each_member's_sign": {"agree": 1, "disagree": 0, "too_close_to_tell": 1}, "on_each_pair's_order": {"agree": 1, "disagree": 0}}, "PBEsol against r²SCAN": {"on_each_member's_sign": {"agree": 1, "disagree": 0, "too_close_to_tell": 1}, "on_each_pair's_order": {"agree": 1, "disagree": 0}, "mean_difference": -0.01, "mean_absolute_difference_as_percent_of_the_mean_size": 14.3, "mean_absolute_difference_in_changes_between_members_as_percent_of_their_mean_size": 33.3}, "RPBE against r²SCAN": {"on_each_member's_sign": {"agree": 1, "disagree": 0, "too_close_to_tell": 1}, "on_each_pair's_order": {"agree": 1, "disagree": 0}, "mean_difference": 0.005, "mean_absolute_difference_as_percent_of_the_mean_size": 7.1, "mean_absolute_difference_in_changes_between_members_as_percent_of_their_mean_size": 16.7}}}, {"quantity": "change in the ideal work of separation, in eV for each guest, when the boundary is parted into two free faces, with the guest in its lowest form on or just under either face", "methods_and_checks": ["r²SCAN relaxations, from a learned potential's search, with the other methods as single points on those structures, scaled to their own lattices. They're at 0 K, with one guest in a small periodic cell. In our tests on 14 cases in metals, twice the area moved the lowest segregation energy by 0.04 eV on average (6% of the mean size, and at most 0.20 eV), and the change in the work of separation by 0.05 eV on average (5% of the mean size, and at most 0.39 eV). Harder searches on other potentials found a form over 0.05 eV lower, in the bulk or at the boundary, in none of 40 random cases, and on the faces in 1 of 40. This sort passed its lab check, of the sign of a guest's effect on cohesion in metals. Most of those measurements are loose, and the size of the change is unchecked."], "members": [{"member": "Rh", "note": "In r²SCAN, on the faces, the cell without the guest is magnetic, which may be an artefact.", "r²SCAN": -1.3, "PBEsol": -1.41, "RPBE": -1.18}, {"member": "Ir", "r²SCAN": -1.99, "PBEsol": -2.03, "RPBE": -2.02}], "agreement": {"margin": 0.05, "all methods": {"on_each_member's_sign": {"agree": 2, "disagree": 0}, "on_each_pair's_order": {"agree": 1, "disagree": 0}}, "PBEsol against r²SCAN": {"on_each_member's_sign": {"agree": 2, "disagree": 0}, "on_each_pair's_order": {"agree": 1, "disagree": 0}, "mean_difference": -0.075, "mean_absolute_difference_as_percent_of_the_mean_size": 4.6, "mean_absolute_difference_in_changes_between_members_as_percent_of_their_mean_size": 10.1}, "RPBE against r²SCAN": {"on_each_member's_sign": {"agree": 2, "disagree": 0}, "on_each_pair's_order": {"agree": 1, "disagree": 0}, "mean_difference": 0.045, "mean_absolute_difference_as_percent_of_the_mean_size": 4.6, "mean_absolute_difference_in_changes_between_members_as_percent_of_their_mean_size": 21.7}}}]}